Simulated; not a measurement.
{"material": "R-3m Pt₂Te₃(0001) on Imm2 SrSi₆N₈(010)", "family": "metals on semiconductors and insulators", "design": {"substrate": "SrSi6N8", "film": "Pt2Te3", "fit": 1}, "method": "One abrupt interface between two stoichiometric slabs in vacuum, at 0 K, with the film strained to the substrate. Indices are on the axes of each space group's standard setting. Each crystal was relaxed beforehand in r²SCAN+rVV10 in VASP. The learned potential PET-MAD ranked its faces and endings, and with D3 chose the arrangement, and but for magnetic metals and some other magnets set the film's thinning and inner displacements and each slab's far face, which DFT holds as they are. r²SCAN+rVV10 in our DFT code (PAW, 480 eV, dipole correction) relaxed up to 6 Å on each side of the interface, and the same atoms of each slab alone, for up to three pairs of endings. The values are those of the pair with the highest work of separation less the cost of its two cuts, which is the potential's less what the bare slabs gain in DFT. Band edges are those of the unstrained bulk crystals in HSE06, plus any spin–orbit shift from r²SCAN in VASP, lined up by the atoms' potentials in each slab's middle, and followed to the interface along any field there.", "check_against_measurements": {"summary": "The barriers were compared with published measurements on 249 pairs, whatever face was measured and with a pair's two barriers related by its measured gap, and were 0.45 eV off for electrons and 0.53 for holes (root mean square), with the largest misses on wide gaps. Their differences between two substrates under one metal beat predicting none, though for electrons only narrowly without the gaps of over 5 eV, but those between two metals on one substrate didn't: they were 0.44 eV off against 0.38, though 70% of those measured at 0.2 eV or more had the right sign. The works were compared with those of 62 pairs, mostly from liquid drops on ceramics or glass and then raised by 28% (the median by which the solid metals' calculated surface energies exceed their liquids' measured surface tensions), and were 0.76 J/m² too high on average, most of all on nitrides, SiC and diamond, and their differences were worse than predicting none (1.04 against 0.54 J/m²). The dipole is unchecked. Where two metals' barriers were calculated to differ by 0.65 eV or more, the measured difference was typically a third of that, so a ranking of metals is the calculation's, and may not hold in real contacts. The 25 electron barriers that were calculated at 0.6 eV or less, with 1.5 eV or more for holes, were 0.5 eV too low on average. About a fifth of the library was added after this comparison: most of its magnets, ordered alloys and semimetals, every crystal of over 24 atoms, and those with Pr, Nd or a noble gas. Eleven electron barriers with those metals, seven of them Cr's, were then 0.77 eV off, or 0.43 without Cr on BN, which was 2.2 eV too low. Three more were stopped unfinished.", "properties": {"electron barrier": {"bar": "missed, with an error in a change of substrate of 0.63 eV, against a bar of 0.40 and 1.31 for predicting no change", "least_change_taken_as_resolved": "0.65 eV"}, "hole barrier": {"bar": "missed, with an error in a change of substrate of 0.80 eV, against a bar of 0.40 and 1.71 for predicting no change", "least_change_taken_as_resolved": "0.8 eV"}}, "failed": {"a barrier's change between two metals on one substrate": "an error of 0.44 eV, against a bar of 0.40 and 0.38 for predicting no change", "work of separation": "an error in a change of 1.04 J/m², against a bar of 0.45 and 0.54 for predicting no change"}}, "known_limit": "Against measurements of liquid metals on crystals with a gap, this method's works of separation did worse than predicting no change. They are those of ideal, clean faces, and can be many times the measured ones, above all on diamond, SiC and nitrides. Our DFT code often warns that a k-mesh, which is shifted off Γ, lacks the crystal's symmetry. For 107 bulk crystals with that warning, the HSE06 gaps were within 0.1 eV of VASP's. Its effect on the slabs is untested.", "warnings": ["Nothing tests how far the two crystals would react in time, or whether this interface could be grown. Other faces, endings or oxygen contents can give very different values."], "substrate": {"formula": "SrSi6N8", "space_group": "Imm2", "lattice_lengths_A": [7.863, 9.268, 4.807], "face": "(010)", "cells_in_the_ending": 1, "outer_planes_before_relaxing": "N₃, Si₂ at 0.3 Å, Si at 0.7 Å, SrN₂ at 1.8 Å", "on_the_relaxed_bare_face": "each element's outermost atom lies at a depth of 0.0 Å for N, 0.5 Å for Si and 1.6 Å for Sr", "hse06_gap_eV": 4.44, "r2scan_rvv10_gap_without_spin_orbit_coupling_eV": 3.67, "spin_orbit_coupling_included": true, "bare_ionisation_energy_eV": 6.79, "bare_electron_affinity_eV": 2.35}, "film": {"formula": "Pt2Te3", "space_group": "R-3m", "lattice_lengths_A": [4.014, 4.014, 51.778], "face": "(0001)", "cells_in_the_ending": 1, "outer_planes_before_relaxing": "Te, Pt at 1.4 Å, Te at 2.7 Å", "on_the_relaxed_bare_face": "each element's outermost atom lies at a depth of 0.0 Å for Te and 1.4 Å for Pt", "note": "The lattice lengths are the unstrained crystal's, and the bare levels the strained film's.", "bare_work_function_eV": 4.65}, "fit": "8 cells of Pt₂Te₃(0001) on 3 of SrSi₆N₈(010), with [1-210] along [100], in 113.4 Å² and 260 atoms; the film is strained by +3.7% and −2.1% in the plane and −0.6% along its normal", "values": {"electron_barrier_eV": 2.66, "hole_barrier_eV": 1.78, "work_of_separation_J_per_m2": 0.29, "shortest_distance_across_A": 2.46, "interface_dipole_eV": -0.36}, "standard_errors": {}, "definitions": {"electron_barrier_eV": "The substrate's conduction edge less the Fermi level.", "hole_barrier_eV": "The Fermi level less the substrate's valence edge.", "work_of_separation_J_per_m2": "The energy to part the interface into two relaxed slabs, with the film still strained.", "shortest_distance_across_A": "The shortest distance between an atom of the substrate and one of the film.", "interface_dipole_eV": "How far joining raises the film's levels against the substrate's, from where a common vacuum level puts them."}, "search": ["the learned potential PET-MAD, with D3's dispersion, relaxed 32 placings, and has a work of separation of 0.35 J/m² for this one", "SrSi₆N₈ ends, before relaxing and in one cell of its face, in N₃, Si₂ at 0.3 Å, Si at 0.7 Å, SrN₂ at 1.8 Å", "Pt₂Te₃ ends, before relaxing and in one cell of its face, in Te, Pt at 1.4 Å, Te at 2.7 Å"], "other_endings": [], "bonding": "shortest distance across 2.46 Å (Te–N, the film's atom first); contacts within 1.17 times their covalent radii and 0.7 Å of both atoms' shortest: Te–Si 1.8 per nm² at 2.72–2.90 Å", "structure": {"cell_A": [[0.0, 7.863, 0.0], [-14.42, 0.0, 0.0], [0.0, 0.0, 48.0]], "symbols": "N N N Si Si Si Sr N N Si Si Si N N N N N N Si Si Si Sr N N Si Si Si N N N N N N Si Si Si Sr N N Si Si Si N N N N N N Si Si Si Sr N N Si Si Si N N N N N N Si Si Si Sr N N Si Si Si N N N N N N Si Si Si Sr N N Si Si Si N N N N N N Si Si Si Sr N N Si Si Si N N N N N N Si Si Si Sr N N Si Si Si N N N N N N Si Si Si Sr N N Si Si Si N N N N N N Si Si Si Sr N N Si Si Si N N N N N N Si Si Si Sr N N Si Si Si N N N N N N Si Si Si Sr N N Si Si Si N N N Te Pt Te Te Pt Pt Te Te Pt Te Te Pt Te Te Pt Pt Te Te Pt Te Te Pt Te Te Pt Pt Te Te Pt Te Te Pt Te Te Pt Pt Te Te Pt Te Te Pt Te Te Pt Pt Te Te Pt Te Te Pt Te Te Pt Pt Te Te Pt Te Te Pt Te Te Pt Pt Te Te Pt Te Te Pt Te Te Pt Pt Te Te Pt Te", "substrate_atoms": 180, "positions_from_the_learned_potential_A": [[-6.67, 1.52, 6.78], [-6.67, 6.35, 6.78], [-9.05, 0.0, 6.87], [-5.12, 1.42, 7.28], [-5.12, 6.45, 7.28], [-7.34, 0.0, 7.25], [-7.19, 3.94, 8.42], [-9.33, 5.53, 8.51], [-9.33, 2.34, 8.51], [-7.3, 0.0, 9.66], [-4.86, 6.26, 10.02], [-4.87, 1.61, 10.02], [-8.97, 0.0, 10.19], [-6.57, 6.43, 10.34], [-6.57, 1.43, 10.34], [-8.96, 5.36, 11.32], [-8.96, 2.5, 11.32], [-6.56, 3.93, 11.44], [-7.26, 5.53, 11.66], [-7.26, 2.34, 11.66], [-4.9, 3.93, 11.96], [-4.81, 0.0, 13.14], [-6.94, 1.64, 13.14], [-6.94, 6.23, 13.14], [-4.9, 3.93, 14.32], [-7.26, 2.33, 14.63], [-7.26, 5.53, 14.63], [-6.56, 3.93, 14.84], [-8.97, 2.5, 14.97], [-8.97, 5.36, 14.97], [-6.56, 1.43, 15.95], [-6.56, 6.43, 15.95], [-8.96, 0.0, 16.07], [-4.86, 1.6, 16.29], [-4.86, 6.26, 16.29], [-7.3, 0.0, 16.6], [-7.21, 3.93, 17.78], [-9.35, 5.57, 17.78], [-9.35, 2.29, 17.78], [-7.3, 0.0, 18.95], [-4.86, 6.26, 19.25], [-4.86, 1.59, 19.25], [-8.96, 0.0, 19.48], [-6.56, 6.42, 19.57], [-6.56, 1.42, 19.62], [-8.96, 5.36, 20.57], [-8.97, 2.5, 20.58], [-6.57, 3.93, 20.72], [-7.26, 5.54, 20.87], [-7.27, 2.32, 20.9], [-4.9, 3.91, 21.21], [-4.71, 7.84, 22.41], [-6.93, 1.63, 22.43], [-6.89, 6.3, 22.35], [-4.92, 3.96, 23.58], [-7.53, 2.58, 23.63], [-7.5, 5.4, 23.59], [-6.62, 3.99, 24.03], [-9.07, 2.54, 24.18], [-9.06, 5.53, 24.07], [-1.86, 1.52, 6.78], [-1.87, 6.35, 6.78], [-4.24, 0.0, 6.87], [-0.32, 1.42, 7.28], [-0.32, 6.45, 7.28], [-2.54, 0.0, 7.25], [-2.38, 3.94, 8.42], [-4.53, 5.53, 8.51], [-4.53, 2.34, 8.51], [-2.5, 0.0, 9.66], [-0.06, 6.26, 10.02], [-0.06, 1.61, 10.02], [-4.17, 0.0, 10.19], [-1.76, 6.43, 10.34], [-1.76, 1.43, 10.34], [-4.16, 5.36, 11.32], [-4.16, 2.5, 11.32], [-1.75, 3.93, 11.44], [-2.45, 5.53, 11.66], [-2.45, 2.34, 11.66], [-0.09, 3.93, 11.96], [-0.0, 0.0, 13.14], [-2.14, 1.64, 13.14], [-2.14, 6.23, 13.14], [-0.09, 3.93, 14.32], [-2.46, 2.33, 14.63], [-2.46, 5.53, 14.63], [-1.75, 3.93, 14.84], [-4.16, 2.5, 14.97], [-4.16, 5.36, 14.97], [-1.76, 1.43, 15.95], [-1.76, 6.43, 15.95], [-4.16, 0.0, 16.07], [-0.05, 1.6, 16.29], [-0.05, 6.26, 16.29], [-2.49, 0.0, 16.6], [-2.4, 3.93, 17.78], [-4.54, 5.57, 17.78], [-4.54, 2.29, 17.78], [-2.49, 0.0, 18.95], [-0.05, 6.27, 19.25], [-0.05, 1.59, 19.26], [-4.16, 7.85, 19.48], [-1.76, 6.41, 19.54], [-1.75, 1.41, 19.64], [-4.16, 5.35, 20.57], [-4.17, 2.48, 20.57], [-1.77, 3.91, 20.69], [-2.45, 5.52, 20.84], [-2.47, 2.3, 20.95], [-0.09, 3.93, 21.19], [-0.01, 0.04, 22.58], [-2.28, 1.56, 22.46], [-2.11, 6.29, 22.32], [-0.15, 3.95, 23.52], [-2.58, 2.31, 23.93], [-2.68, 5.32, 23.53], [-1.86, 3.91, 23.9], [-4.25, 2.52, 24.3], [-4.23, 5.46, 24.03], [-11.48, 1.52, 6.78], [-11.48, 6.35, 6.78], [-13.85, 0.0, 6.87], [-9.93, 1.42, 7.28], [-9.93, 6.45, 7.28], [-12.15, 0.0, 7.25], [-12.0, 3.94, 8.42], [-14.14, 5.53, 8.51], [-14.14, 2.34, 8.51], [-12.11, 0.0, 9.66], [-9.67, 6.26, 10.02], [-9.67, 1.61, 10.02], [-13.78, 0.0, 10.19], [-11.37, 6.43, 10.34], [-11.37, 1.43, 10.34], [-13.77, 5.36, 11.32], [-13.77, 2.5, 11.32], [-11.36, 3.93, 11.44], [-12.06, 5.53, 11.66], [-12.06, 2.34, 11.66], [-9.7, 3.93, 11.96], [-9.61, 0.0, 13.14], [-11.75, 1.64, 13.14], [-11.75, 6.23, 13.14], [-9.7, 3.93, 14.32], [-12.07, 2.33, 14.63], [-12.07, 5.53, 14.63], [-11.37, 3.93, 14.84], [-13.77, 2.5, 14.97], [-13.77, 5.36, 14.97], [-11.37, 1.43, 15.95], [-11.37, 6.43, 15.95], [-13.77, 0.0, 16.07], [-9.67, 1.6, 16.29], [-9.67, 6.26, 16.29], [-12.11, 0.0, 16.6], [-12.02, 3.93, 17.78], [-14.15, 5.57, 17.78], [-14.15, 2.29, 17.78], [-12.11, 0.0, 18.95], [-9.67, 6.27, 19.26], [-9.67, 1.59, 19.26], [-13.77, 7.86, 19.46], [-11.37, 6.44, 19.61], [-11.37, 1.43, 19.62], [-13.77, 5.36, 20.56], [-13.76, 2.49, 20.58], [-11.38, 3.95, 20.72], [-12.08, 5.56, 20.93], [-12.06, 2.33, 20.94], [-9.72, 3.94, 21.23], [-9.66, 0.01, 22.53], [-11.69, 1.65, 22.46], [-11.78, 6.32, 22.43], [-9.78, 4.01, 23.61], [-12.28, 2.51, 23.77], [-12.33, 5.49, 23.77], [-11.46, 4.02, 24.01], [-13.92, 2.45, 23.99], [-13.96, 5.45, 24.04], [-8.11, 0.4, 41.22], [-9.35, 2.37, 39.84], [-10.59, 0.4, 38.48], [-8.24, 0.41, 35.79], [-9.49, 2.38, 34.61], [-7.12, 2.38, 33.15], [-8.37, 0.41, 31.97], [-9.74, 2.33, 29.41], [-10.86, 0.37, 27.96], [-8.45, 0.37, 26.66], [-4.5, 6.3, 41.22], [-5.75, 0.4, 39.84], [-6.99, 6.3, 38.48], [-4.63, 6.31, 35.79], [-5.89, 0.41, 34.61], [-3.52, 0.41, 33.15], [-4.77, 6.31, 31.97], [-5.89, 0.41, 29.29], [-7.27, 6.29, 28.09], [-5.04, 6.35, 26.59], [-8.11, 4.33, 41.22], [-9.35, 6.3, 39.84], [-10.59, 4.33, 38.48], [-8.24, 4.34, 35.79], [-9.49, 6.31, 34.61], [-7.12, 6.31, 33.15], [-8.37, 4.34, 31.97], [-9.69, 6.27, 29.38], [-10.89, 4.28, 27.98], [-8.5, 4.29, 26.79], [-4.5, 2.37, 41.22], [-5.75, 4.33, 39.84], [-6.99, 2.37, 38.48], [-4.63, 2.38, 35.79], [-5.89, 4.34, 34.61], [-3.52, 4.34, 33.15], [-4.77, 2.38, 31.97], [-6.0, 4.3, 29.35], [-7.3, 2.34, 28.11], [-4.97, 2.48, 26.51], [-0.9, 0.4, 41.22], [-2.14, 2.37, 39.84], [-3.38, 0.4, 38.48], [-1.03, 0.41, 35.79], [-2.28, 2.38, 34.61], [-14.33, 2.38, 33.15], [-1.16, 0.41, 31.97], [-2.39, 2.42, 29.16], [-3.66, 0.5, 27.72], [-1.55, 0.84, 25.92], [-11.71, 6.3, 41.22], [-12.96, 0.4, 39.84], [-14.2, 6.3, 38.48], [-11.84, 6.31, 35.79], [-13.1, 0.41, 34.61], [-10.73, 0.41, 33.15], [-11.98, 6.31, 31.97], [-13.28, 0.46, 29.26], [-14.4, 6.3, 28.04], [-12.1, 6.28, 26.58], [-0.9, 4.33, 41.22], [-2.14, 6.3, 39.84], [-3.38, 4.33, 38.48], [-1.03, 4.34, 35.79], [-2.28, 6.31, 34.61], [-14.33, 6.31, 33.15], [-1.16, 4.34, 31.97], [-2.37, 6.46, 29.14], [-3.66, 4.42, 27.89], [-1.24, 4.54, 26.67], [-11.71, 2.37, 41.22], [-12.96, 4.33, 39.84], [-14.2, 2.37, 38.48], [-11.84, 2.38, 35.79], [-13.1, 4.34, 34.61], [-10.73, 4.34, 33.15], [-11.98, 2.38, 31.97], [-13.21, 4.19, 29.36], [-0.08, 2.41, 27.79], [-12.07, 2.27, 26.57]], "relaxed_positions_A": [[-6.67, 1.52, 6.78], [-6.67, 6.35, 6.78], [-9.05, 0.0, 6.87], [-5.12, 1.42, 7.28], [-5.12, 6.45, 7.28], [-7.34, 0.0, 7.25], [-7.19, 3.94, 8.42], [-9.33, 5.53, 8.51], [-9.33, 2.34, 8.51], [-7.3, 0.0, 9.66], [-4.86, 6.26, 10.02], [-4.87, 1.61, 10.02], [-8.97, 0.0, 10.19], [-6.57, 6.43, 10.34], [-6.57, 1.43, 10.34], [-8.96, 5.36, 11.32], [-8.96, 2.5, 11.32], [-6.56, 3.93, 11.44], [-7.26, 5.53, 11.66], [-7.26, 2.34, 11.66], [-4.9, 3.93, 11.96], [-4.81, 0.0, 13.14], [-6.94, 1.64, 13.14], [-6.94, 6.23, 13.14], [-4.9, 3.93, 14.32], [-7.26, 2.33, 14.63], [-7.26, 5.53, 14.63], [-6.56, 3.93, 14.84], [-8.97, 2.5, 14.97], [-8.97, 5.36, 14.97], [-6.56, 1.43, 15.95], [-6.56, 6.43, 15.95], [-8.96, 0.0, 16.07], [-4.86, 1.6, 16.29], [-4.86, 6.26, 16.29], [-7.3, 0.0, 16.6], [-7.21, 3.93, 17.78], [-9.35, 5.57, 17.78], [-9.35, 2.29, 17.78], [-7.3, 0.0, 18.95], [-4.85, 6.26, 19.26], [-4.85, 1.59, 19.26], [-8.96, 0.0, 19.47], [-6.56, 6.42, 19.58], [-6.56, 1.42, 19.61], [-8.96, 5.36, 20.58], [-8.97, 2.51, 20.58], [-6.57, 3.93, 20.72], [-7.26, 5.55, 20.89], [-7.27, 2.32, 20.91], [-4.9, 3.91, 21.23], [-4.72, 7.86, 22.48], [-6.93, 1.62, 22.43], [-6.88, 6.29, 22.37], [-4.91, 3.94, 23.59], [-7.52, 2.55, 23.66], [-7.49, 5.4, 23.62], [-6.62, 3.97, 24.04], [-9.08, 2.52, 24.16], [-9.06, 5.51, 24.06], [-1.86, 1.52, 6.78], [-1.87, 6.35, 6.78], [-4.24, 0.0, 6.87], [-0.32, 1.42, 7.28], [-0.32, 6.45, 7.28], [-2.54, 0.0, 7.25], [-2.38, 3.94, 8.42], [-4.53, 5.53, 8.51], [-4.53, 2.34, 8.51], [-2.5, 0.0, 9.66], [-0.06, 6.26, 10.02], [-0.06, 1.61, 10.02], [-4.17, 0.0, 10.19], [-1.76, 6.43, 10.34], [-1.76, 1.43, 10.34], [-4.16, 5.36, 11.32], [-4.16, 2.5, 11.32], [-1.75, 3.93, 11.44], [-2.45, 5.53, 11.66], [-2.45, 2.34, 11.66], [-0.09, 3.93, 11.96], [-0.0, 0.0, 13.14], [-2.14, 1.64, 13.14], [-2.14, 6.23, 13.14], [-0.09, 3.93, 14.32], [-2.46, 2.33, 14.63], [-2.46, 5.53, 14.63], [-1.75, 3.93, 14.84], [-4.16, 2.5, 14.97], [-4.16, 5.36, 14.97], [-1.76, 1.43, 15.95], [-1.76, 6.43, 15.95], [-4.16, 0.0, 16.07], [-0.05, 1.6, 16.29], [-0.05, 6.26, 16.29], [-2.49, 0.0, 16.6], [-2.4, 3.93, 17.78], [-4.54, 5.57, 17.78], [-4.54, 2.29, 17.78], [-2.49, 0.0, 18.95], [-0.05, 6.27, 19.26], [-0.05, 1.6, 19.27], [-4.15, 7.86, 19.48], [-1.76, 6.41, 19.55], [-1.75, 1.41, 19.64], [-4.16, 5.34, 20.57], [-4.16, 2.49, 20.58], [-1.77, 3.91, 20.69], [-2.45, 5.52, 20.86], [-2.47, 2.3, 20.96], [-0.1, 3.93, 21.22], [-0.01, 0.03, 22.58], [-2.24, 1.56, 22.47], [-2.11, 6.28, 22.34], [-0.15, 3.94, 23.54], [-2.58, 2.32, 23.94], [-2.67, 5.33, 23.56], [-1.85, 3.9, 23.92], [-4.26, 2.48, 24.26], [-4.23, 5.45, 24.05], [-11.48, 1.52, 6.78], [-11.48, 6.35, 6.78], [-13.85, 0.0, 6.87], [-9.93, 1.42, 7.28], [-9.93, 6.45, 7.28], [-12.15, 0.0, 7.25], [-12.0, 3.94, 8.42], [-14.14, 5.53, 8.51], [-14.14, 2.34, 8.51], [-12.11, 0.0, 9.66], [-9.67, 6.26, 10.02], [-9.67, 1.61, 10.02], [-13.78, 0.0, 10.19], [-11.37, 6.43, 10.34], [-11.37, 1.43, 10.34], [-13.77, 5.36, 11.32], [-13.77, 2.5, 11.32], [-11.36, 3.93, 11.44], [-12.06, 5.53, 11.66], [-12.06, 2.34, 11.66], [-9.7, 3.93, 11.96], [-9.61, 0.0, 13.14], [-11.75, 1.64, 13.14], [-11.75, 6.23, 13.14], [-9.7, 3.93, 14.32], [-12.07, 2.33, 14.63], [-12.07, 5.53, 14.63], [-11.37, 3.93, 14.84], [-13.77, 2.5, 14.97], [-13.77, 5.36, 14.97], [-11.37, 1.43, 15.95], [-11.37, 6.43, 15.95], [-13.77, 0.0, 16.07], [-9.67, 1.6, 16.29], [-9.67, 6.26, 16.29], [-12.11, 0.0, 16.6], [-12.02, 3.93, 17.78], [-14.15, 5.57, 17.78], [-14.15, 2.29, 17.78], [-12.11, 0.0, 18.95], [-9.67, 6.27, 19.27], [-9.67, 1.6, 19.27], [-13.77, 7.86, 19.46], [-11.37, 6.44, 19.62], [-11.37, 1.43, 19.63], [-13.77, 5.36, 20.56], [-13.77, 2.49, 20.59], [-11.39, 3.95, 20.73], [-12.09, 5.56, 20.94], [-12.07, 2.32, 20.95], [-9.72, 3.94, 21.25], [-9.65, 0.02, 22.56], [-11.71, 1.64, 22.46], [-11.8, 6.31, 22.44], [-9.77, 4.0, 23.61], [-12.29, 2.5, 23.77], [-12.33, 5.47, 23.78], [-11.46, 4.0, 24.02], [-13.91, 2.44, 24.04], [-13.95, 5.43, 24.11], [-8.03, 0.41, 41.28], [-9.27, 2.38, 39.9], [-10.52, 0.41, 38.54], [-8.16, 0.42, 35.85], [-9.41, 2.39, 34.67], [-7.04, 2.39, 33.21], [-8.3, 0.42, 32.03], [-9.69, 2.35, 29.49], [-10.84, 0.39, 28.05], [-8.44, 0.4, 26.74], [-4.42, 6.31, 41.28], [-5.67, 0.41, 39.9], [-6.91, 6.31, 38.54], [-4.56, 6.32, 35.85], [-5.81, 0.42, 34.67], [-3.44, 0.42, 33.21], [-4.69, 6.32, 32.03], [-5.9, 0.43, 29.38], [-7.26, 6.32, 28.15], [-5.0, 6.39, 26.66], [-8.03, 4.34, 41.28], [-9.27, 6.31, 39.9], [-10.52, 4.35, 38.54], [-8.16, 4.35, 35.85], [-9.41, 6.32, 34.67], [-7.04, 6.32, 33.21], [-8.3, 4.35, 32.03], [-9.66, 6.29, 29.46], [-10.86, 4.3, 28.06], [-8.49, 4.33, 26.87], [-4.42, 2.38, 41.28], [-5.67, 4.34, 39.9], [-6.91, 2.38, 38.54], [-4.56, 2.39, 35.85], [-5.81, 4.35, 34.67], [-3.44, 4.35, 33.21], [-4.69, 2.39, 32.03], [-6.0, 4.34, 29.43], [-7.27, 2.38, 28.17], [-4.96, 2.48, 26.62], [-0.82, 0.41, 41.28], [-2.06, 2.38, 39.9], [-3.31, 0.41, 38.54], [-0.95, 0.42, 35.85], [-2.2, 2.39, 34.67], [-14.25, 2.39, 33.21], [-1.09, 0.42, 32.03], [-2.39, 2.45, 29.23], [-3.65, 0.53, 27.83], [-1.58, 0.85, 25.99], [-11.63, 6.31, 41.28], [-12.88, 0.41, 39.9], [-14.12, 6.31, 38.54], [-11.77, 6.32, 35.85], [-13.02, 0.42, 34.67], [-10.65, 0.42, 33.21], [-11.9, 6.32, 32.03], [-13.26, 0.44, 29.33], [-14.36, 6.29, 28.1], [-12.05, 6.3, 26.65], [-0.82, 4.34, 41.28], [-2.06, 6.31, 39.9], [-3.31, 4.35, 38.54], [-0.95, 4.35, 35.85], [-2.2, 6.32, 34.67], [-14.25, 6.32, 33.21], [-1.09, 4.35, 32.03], [-2.35, 6.47, 29.22], [-3.65, 4.44, 27.97], [-1.23, 4.54, 26.74], [-11.63, 2.38, 41.28], [-12.88, 4.34, 39.9], [-14.12, 2.38, 38.54], [-11.77, 2.39, 35.85], [-13.02, 4.35, 34.67], [-10.65, 4.35, 33.21], [-11.9, 2.39, 32.03], [-13.2, 4.2, 29.42], [-0.05, 2.42, 27.85], [-12.03, 2.28, 26.65]], "largest_force_eV_per_A": 0.031}, "run_times": ["structure search with the learned potential PET-MAD and D3 (260 atoms): 694 s on 16 vCPUs (Intel Xeon).", "r²SCAN+rVV10 potentials and edges of a bulk crystal in our DFT code (15 atoms): 15 s on 16 vCPUs (Intel Xeon).", "HSE06 band edges of a bulk crystal in our DFT code (15 atoms): 12 s on 16 vCPUs (AMD EPYC).", "r²SCAN+rVV10 relaxation of a slab in our DFT code, 3 runs (80 to 260 atoms): 113 to 1,488 s each on 16 vCPUs (Intel Xeon).", "r²SCAN+rVV10 single point of a slab in our DFT code, 3 runs (80 to 260 atoms): 76 to 591 s each on 16 vCPUs (AMD EPYC, Intel Xeon)."]}